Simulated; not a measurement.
{"formula": "Ca3Pt7Ga2", "space_group": "R-3m", "property": "plasma frequency and Fermi velocity", "method": {"name": "r²SCAN", "program": "The DFT code and BoltzTraP2 26.3.1", "known_error": "In our tests on 28 metals, its plasma frequencies missed the measured ones by 13% in the median and were mostly too high, most of all in the magnets Fe and FeSn, at 1.7 and 2.6 times the measured."}, "notes": ["BoltzTraP2 interpolated the bands from 826 irreducible k-points. The sums over the Fermi surface are at 300 K, without spin–orbit coupling. The plasma frequency is Drude's, unscreened. All electrons are taken to have one mean free path λ, which isn't calculated. Correlations that make electrons heavier are left out."], "structure": {"cell": {"a": 5.529, "c": 24.885}, "sites": [["Ca", "3a", 0, 0, 0], ["Ca", "6c", 0, 0, 0.1405], ["Pt", "3b", 0, 0, 0.5], ["Pt", "18h", 0.1658, 0.8342, 0.2547], ["Ga", "6c", 0, 0, 0.3336]], "relaxed_in": "r²SCAN", "starting_structure": "a guess, made by putting other elements into another crystal's structure, and relaxing or resizing it with learned potentials"}, "values": {"plasma_frequency_eV": 2.97, "rms_fermi_velocity_1e5_m_per_s": 4.22, "resistivity_times_mean_free_path_1e-16_ohm_m2": 25.1, "lowest_plasma_frequency_eV": 2.75, "highest_plasma_frequency_eV": 3.37, "resistivity_times_mean_free_path_along_best_axis_1e-16_ohm_m2": 19.6, "resistivity_times_mean_free_path_along_worst_axis_1e-16_ohm_m2": 29.1}, "ground_state": {"method": "r²SCAN", "program": "dft", "energy_above_hull_meV_per_atom": 9, "magnetic_order": "none"}, "notes_on_the_results": {"notes": ["The plasma frequency is 2.75 eV in the ab plane and 3.37 along c, with a root mean square of 2.97. On their own k-mesh, these sums have 0.35 states per eV and atom at the Fermi level.", "The resistivity times λ is 29.1 × 10⁻¹⁶ Ω m² in the ab plane and 19.6 along c, with a harmonic mean of 25.1."]}, "run_times": {"this_property": ["r²SCAN single point with band energies (12 atoms, 196 k-points, bands at 48 k-points): 23 s on 4 vCPUs (AMD EPYC).", "r²SCAN single point with band energies, 6 runs (12 atoms, 196 k-points): from 14 s (bands at 132 k-points) to 34 s (bands at 826 k-points) on 16 vCPUs (AMD EPYC), summing to 2.5 min.", "BoltzTraP2, band interpolation and Boltzmann transport, 4 runs (12 atoms, 6 bands): from 3 s (48 irreducible k-points) to 6 s (826 irreducible k-points) on 4 vCPUs (AMD EPYC), summing to 17 s.", "Together these used 42 vCPU-minutes."]}}